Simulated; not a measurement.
{"reaction": "CrO2Cl2 + CH3 → CrO2Cl + CH3Cl", "what": "Abstraction in the gas: CH3 takes Cl from Cr.", "about": "One reaction of two uncharged molecules in the gas. The first is a precursor for atomic layer or chemical vapour deposition, a fragment of one or the product of its earlier exchanges, and the other a co-reactant, etchant, by-product or radical that it may meet. Such reactions run where doses overlap, and are only analogues of those on a surface. The reaction was listed by rule, so the same pair may react faster in another way, and its molecules may never have been made. Each is taken as a monomer, though some, such as BH3 and many of Al's, dimerise. Formulas show which atoms are joined, and no multiple bonds.", "method": {"program": "PySCF 2.15.1, in Gaussian basis sets with density fitting. Elements beyond Kr have scalar-relativistic core potentials, and lighter ones no relativity.", "search": "The learned potential OrbMol-v2 searched each molecule's shapes, conformers and spins. It sought the path from random guesses with the bonds half made, and by drawing the free molecules together, and followed each saddle down on both sides. Isomers of one complex are taken to interconvert freely.", "structures": "The lowest few forms of each molecule and the lowest path's saddles were relaxed in ωB97X-D3(BJ), in def2-TZVP with def2-SVP on C and H. So were that path's intermediates, and the reactants' complex and the deepest one where the potential binds them by over 34 kJ/mol, in one whole spin. That functional also gave the harmonic vibrations (by finite differences), the dipoles, the Mayer bond orders and the Hirshfeld charges, whose free atoms are spherical, spin-restricted Hartree–Fock ones.", "energies": "Single points on those structures in def2-TZVPD, with no counterpoise correction. ωB97M-V is the main method, and each molecule has the spin that is lowest in it. Open shells are unrestricted, and so is a singlet saddle, pair's complex or molecule with a partly filled d shell, where ωB97X-D3(BJ) finds that lower. Those states were tested for stability only in that functional, from which the others start. The d⁰ molecules of Cr, Ru and Os were tested too, unless a doubt says otherwise, but are taken as open shells only where all four functionals prefer that by 8 kJ/mol or more, since exact exchange favours it. Other singlet molecules are restricted and untested. r²SCAN has no exact exchange, and usually puts barriers too low. Spin–orbit coupling is left out, but for the levels of free O, OH and halogen atoms, which are from separate first-order PBE0 runs in our DFT code.", "CCSD(T)": "On restricted Hartree–Fock orbitals with a frozen core, in def2-TZVPP, plus MP2's change on going to def2-QZVPP. It isn't extrapolated to a complete basis. Transition metals' outer s and p shells, and the d shells of Ga to Br and In to I, are correlated in these valence bases with no counterpoise correction, which overbinds their saddles and complexes (by up to 26 kJ/mol, or 39%, in a few tests in MP2).", "thermal_terms": "Ideal gases at 1 bar, of rigid rotors with unscaled harmonic vibrations, each in one conformer. The entropy of modes under about 100 cm⁻¹ is damped by Grimme's formula. All the methods share these terms.", "rates": "Transition-state theory from the free reactants over each saddle, with Eckart's tunnelling. That is in series with their meeting, as hard spheres 5 Å across, and with the products' parting, by detailed balance with such a meeting (or for a single product, with its falling apart at kT/h). They're forward rates, in the limit of high pressure, with any complex in a steady state. An error of 10 kJ/mol changes one eightfold at 300 °C. The shared entropies' error can be tenfold too, and isn't in the spread."}, "known_errors": ["Against measurements on small molecules, ωB97M-V missed three of our five marks. Its reaction enthalpies are off by 7 kJ/mol on average (8%) in 27 cases with no transition metal, which passed, and by 20 (24%) in 14 with one, which missed. Its 16 rates of abstraction are off threefold on average, which passed. Its 12 other rates are off twentyfold, and their changes between like cases by 106%, which missed. The worst are its only two of transition metals: Ti(NMe2)4 with NH3 is ten million times too slow, for no known reason, and Fe(CO)4 with H2, which changes spin, 20,000 times too fast. Its 20 activation energies are off by 7 kJ/mol (42%), which missed. In that order CCSD(T), which lacks that Ti case, is off by 6%, 16%, elevenfold, eightfold and 21%. Four more cases have no calculated rate. Nearly all the rates are of silanes and germanes, and none is of Mo, W, Ru, Rh or Ir, nor of an exchange between centres, a silylation, an addition to an oxo or a transfer of O.", "In 47 random cases with a rate, most of them small, a separate search from other random starts gave one over ten times higher in 1 (2%), by 300,000 times, and over ten times lower in 2.", "DFT refines only the potential's lowest saddle for a stage, unless that fails. "], "molecules": {"CrO2Cl2": {"spin": "singlet", "reacting_bonds": ["Cr–Cl 2.11 Å, order 1.05"], "charges_e": ["Cr +0.70"], "dipole_D": 0.34, "symmetry_number": 2}, "CH3": {"spin": "doublet", "dipole_D": 0.0, "symmetry_number": 6}, "CrO2Cl": {"spin": "doublet", "charges_e": ["Cr +0.77"], "dipole_D": 0.92, "symmetry_number": 1}, "CH3Cl": {"spin": "singlet", "reacting_bonds": ["C–Cl 1.77 Å, order 0.97"], "charges_e": ["C -0.08"], "dipole_D": 1.95, "symmetry_number": 3}}, "reaction_enthalpy_at_298_K_kJ_mol": {"ωB97M-V": -93.6, "PW6B95-D3(BJ)": -81.2, "PBE0-D3(BJ)": -71.3, "r²SCAN-D4": -7.2, "CCSD(T)": -57.2, "range": "86.4 kJ/mol, 139% of their mean size", "signs": "agree"}, "of_which_zero_point_kJ_mol": 13.9, "reaction_entropy_at_298_K_J_mol_K": 28.8, "ωB97M-V_reaction_free_energy_at_1_bar_kJ_mol": {"100 °C": -104.0, "200 °C": -105.8, "300 °C": -107.4, "400 °C": -108.6}, "paths": [{"whole_spin": "doublet", "tries": 80, "path": "The lowest found. A lower one may exist.", "stages": [{"saddle_between": "the reactants' complex and the products' complex, by descents in DFT", "imaginary_mode_cm-1": "358i", "enthalpy_over_the_free_reactants_at_298_K_kJ_mol": {"ωB97M-V": 6.1, "PW6B95-D3(BJ)": -10.8, "PBE0-D3(BJ)": -9.4, "r²SCAN-D4": -12.3, "CCSD(T)": 14.1, "range": "26.4 kJ/mol, 250% of their mean size", "signs": "differ"}, "of_which_zero_point_kJ_mol": 5.6, "entropy_at_298_K_J_mol_K": -110.8, "parting": ["Cr–Cl 2.11 Å, order 0.99"], "forming": ["C–Cl 2.73 Å, order 0.12"], "charge_on_the_first_reactants_atoms_e": -0.07, "spin_on_them": 0.19, "structure_Å": "Cr 0.00 0.00 0.00; Cl 1.37 0.23 1.61; Cl 0.93 0.82 -1.71; O -1.30 0.76 0.31; O -0.30 -1.49 -0.22; C 3.41 1.85 -1.27; H 3.09 2.89 -1.37; H 3.48 1.40 -0.28; H 3.86 1.34 -2.12"}], "lowest_complexes_found": [{"what": "the products' complex", "enthalpy_over_the_free_reactants_at_298_K_kJ_mol": {"ωB97M-V": -179.1, "PW6B95-D3(BJ)": -162.8, "PBE0-D3(BJ)": -156.1, "r²SCAN-D4": -93.8, "range": "85.3 kJ/mol, 58% of their mean size", "signs": "agree"}, "entropy_at_298_K_J_mol_K": -124.1, "parting": ["Cr–Cl 2.34 Å, order 0.49"], "forming": ["C–Cl 1.79 Å, order 0.89"], "charge_on_the_first_reactants_atoms_e": -0.22, "spin_on_them": 0.99}, {"what": "the reactants' complex", "enthalpy_over_the_free_reactants_at_298_K_kJ_mol": {"ωB97M-V": 1.8, "PW6B95-D3(BJ)": -0.4, "PBE0-D3(BJ)": -0.5, "r²SCAN-D4": -2.2, "range": "4.0 kJ/mol, of values near zero", "signs": "too near zero to tell"}, "entropy_at_298_K_J_mol_K": -67.8, "parting": ["Cr–Cl 2.10 Å, order 1.04"], "forming": ["C–Cl 3.33 Å, order 0.02"], "charge_on_the_first_reactants_atoms_e": -0.01, "spin_on_them": 0.03}]}], "rates": {"°C": [100, 200, 300, 400], "log10_rate_constant_cm3_per_molecule_and_s": {"ωB97M-V": [-13.1, -12.9, -12.7, -12.6], "PW6B95-D3(BJ)": [-10.8, -11.1, -11.2, -11.3], "PBE0-D3(BJ)": [-11.0, -11.2, -11.3, -11.4], "r²SCAN-D4": [-10.6, -10.9, -11.0, -11.1], "CCSD(T)": [-14.2, -13.8, -13.4, -13.2], "range": [3.6, 2.9, 2.4, 2.1]}, "ωB97M-V_log10_chance_per_collision": [-3.9, -3.7, -3.6, -3.5], "ωB97M-V_limited_at_300_°C_by": "a saddle", "ωB97M-V_tunnelling_factor_at_the_highest_saddle": [1.1, 1.0, 1.0, 1.0]}, "doubts": ["Some of these results are doubtful; see the notes after them."], "notes_on_the_results": {"doubts": ["CCSD(T) is unsure for CrO2Cl, whose T1 diagnostic is 0.045."]}, "run_times": ["search over shapes, conformers and spins, with the learned potential OrbMol-v2, 4 runs (4 to 5 atoms): 13 to 19 s each on 4 vCPUs (AMD EPYC).", "ωB97X-D3(BJ) relaxations and vibrations, and single points in four functionals, in PySCF, 2 runs (5 atoms): 191 to 1,545 s each on 8 vCPUs (AMD EPYC, Intel Xeon).", "ωB97X-D3(BJ) relaxations and vibrations, and single points in four functionals, in PySCF, 2 runs (4 to 5 atoms): 17 to 38 s each on 4 vCPUs (AMD EPYC).", "ωB97X-D3(BJ) relaxations and vibrations, and single points in four functionals, in PySCF (4 atoms): 428 s on 16 vCPUs (AMD EPYC).", "search for a reaction's path, with the learned potential OrbMol-v2 (9 atoms): 156 s on 16 vCPUs (AMD EPYC).", "ωB97X-D3(BJ) single points along a path, and a saddle search from its top, in PySCF (9 atoms): 3,715 s on 8 vCPUs (AMD EPYC).", "ωB97X-D3(BJ) relaxation of a complex, its vibrations, and single points in four functionals, in PySCF, 2 runs (9 atoms): 843 to 1,023 s each on 8 vCPUs (AMD EPYC).", "CCSD(T) in a triple-zeta basis, and MP2 in that and a quadruple-zeta one, in PySCF (9 atoms): 4,540 s on 16 vCPUs (AMD EPYC).", "CCSD(T) in a triple-zeta basis, and MP2 in that and a quadruple-zeta one, in PySCF, 2 runs (4 to 5 atoms): 278 to 903 s each on 8 vCPUs (AMD EPYC).", "CCSD(T) in a triple-zeta basis, and MP2 in that and a quadruple-zeta one, in PySCF, 2 runs (4 to 5 atoms): 11 to 18 s each on 4 vCPUs (AMD EPYC)."]}